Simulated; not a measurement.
{"series": "Adsorption of the radicals CH3, NH2, OH and F on bare monoclinic HfO₂(-111)", "what_changes": "the element", "about": "These values are gathered from the members' own records, and the series may have further members that aren't given here. A pair of members is compared in the methods that have both. The methods disagree on it if two put it in opposite orders, each by more than any stated margin, and it's otherwise too close to tell if one is within that margin. Signs are counted likewise. A percentage is null where the mean size is within the margin. Agreement between methods doesn't show that they're right.", "quantities": [{"quantity": "adsorption energy, in eV", "methods_and_checks": ["Plane-wave PAW DFT, with one adsorbate in a periodic slab's cell. A learned potential proposed the poses, r²SCAN+rVV10 relaxed the best, and the other functionals took its lowest structure, which they relaxed again on metals and left as it was elsewhere, so another form may be lower in them. Each value is for the lowest structure found in which the adsorbate stays whole, counted from the clean slab and the free adsorbate, and is negative for binding. A member that reacted in every start, or in effect in its lowest structure, is missing. Reactions weren't searched for and no barrier was calculated, so a member with no remark on a lower product may be only metastable too. Members can also differ in their cell, as each one's coverage shows, and unlike surfaces in their slab's thickness and in how fully they're ended."], "members": [{"member": "CH3", "note": "0.8 per nm²; C bonded to the surface's Hf at 2.75 Å; its class is unchecked against measurements", "r²SCAN+rVV10": -0.52, "rev-vdW-DF2": -0.48, "RPBE-D3": -0.44, "HSE06-D3": -0.51, "ωB97M-V": -0.51}, {"member": "NH2", "note": "0.8 per nm²; N bonded to the surface's Hf at 2.27 Å, hydrogen-bonded; its class is unchecked against measurements", "r²SCAN+rVV10": -1.36, "rev-vdW-DF2": -1.33, "RPBE-D3": -1.18, "HSE06-D3": -1.25, "ωB97M-V": -1.26}, {"member": "OH", "note": "0.8 per nm²; O bonded to the surface's Hf at 2.15 Å; its class is unchecked against measurements", "r²SCAN+rVV10": -2.02, "rev-vdW-DF2": -1.98, "RPBE-D3": -1.67, "HSE06-D3": -1.78, "ωB97M-V": -1.93}, {"member": "F", "note": "0.8 per nm²; F bonded to the surface's Hf at 2.04 Å; its class is unchecked against measurements", "r²SCAN+rVV10": -3.22, "rev-vdW-DF2": -3.19, "RPBE-D3": -2.83, "HSE06-D3": -2.85, "ωB97M-V": -3.03}], "agreement": {"margin": 0.05, "all methods": {"on_each_member's_sign": {"agree": 4, "disagree": 0}, "on_each_pair's_order": {"agree": 6, "disagree": 0}}, "rev-vdW-DF2 against r²SCAN+rVV10": {"on_each_member's_sign": {"agree": 4, "disagree": 0}, "on_each_pair's_order": {"agree": 6, "disagree": 0}, "mean_difference": 0.035, "mean_absolute_difference_as_percent_of_the_mean_size": 2.0, "mean_absolute_difference_in_changes_between_members_as_percent_of_their_mean_size": 0.5}, "RPBE-D3 against r²SCAN+rVV10": {"on_each_member's_sign": {"agree": 4, "disagree": 0}, "on_each_pair's_order": {"agree": 6, "disagree": 0}, "mean_difference": 0.25, "mean_absolute_difference_as_percent_of_the_mean_size": 14.0, "mean_absolute_difference_in_changes_between_members_as_percent_of_their_mean_size": 12.6}, "HSE06-D3 against r²SCAN+rVV10": {"on_each_member's_sign": {"agree": 4, "disagree": 0}, "on_each_pair's_order": {"agree": 6, "disagree": 0}, "mean_difference": 0.183, "mean_absolute_difference_as_percent_of_the_mean_size": 10.3, "mean_absolute_difference_in_changes_between_members_as_percent_of_their_mean_size": 13.8}, "ωB97M-V against r²SCAN+rVV10": {"on_each_member's_sign": {"agree": 4, "disagree": 0}, "on_each_pair's_order": {"agree": 6, "disagree": 0}, "mean_difference": 0.0975, "mean_absolute_difference_as_percent_of_the_mean_size": 5.5, "mean_absolute_difference_in_changes_between_members_as_percent_of_their_mean_size": 6.3}}}]}